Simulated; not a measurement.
{"subject": "Segregation of N to the Σ7 (321)[-111] symmetric tilt boundary of Ir (fcc)", "series": ["Guests at the Σ7 (321)[-111] symmetric tilt boundary of Ir (fcc), in which the guest changes", "N at the grain boundaries of Ir (fcc), in which the boundary changes", "N at the Σ7 (321)[-111] symmetric tilt boundary of fcc metals, in which the host changes"], "method": "Plane-wave PAW r²SCAN, at a cutoff of 570 eV, with no spin–orbit coupling, zero-point energy or entropy. The periodic cell has 144 sites and one guest for every 0.83 nm² of the boundary, 8.6 Å from its images. Its size is fixed, and its second boundary, whose atoms are held, is 12.6 Å away. The learned potential PET-MAD proposed forms at the boundary from 62 starts. r²SCAN relaxed 7 of those forms, mostly the likeliest to be lowest. The perfect crystal, in a cell of 108 sites, was searched likewise. The starts had the guest both on sites and in holes, and an atom that it replaces goes to the perfect crystal. A guest beside a vacancy wasn't tried, and a large one may lie lower there. Relaxations ran to 0.015 eV/Å, looser than the program's default, on 5 k-points with a Gaussian smearing of 0.25 eV. Each energy is a single point on 29 k-points, at a smearing of 0.15 eV, with a search for lower electronic states, extrapolated to no smearing. In those the program solves a few k-points and interpolates to the rest, which isn't its default, and the search's trials take a coarser mesh. The other cells' meshes are about as dense. The other methods are such single points on r²SCAN's lowest structures, scaled to their own volume of Ir: PBEsol (480 eV, lengths × 0.9959) and RPBE (480 eV, lengths × 1.011). Neighbours are an element's atoms up to 1.25 times as far as its nearest. A segregation energy is a form's energy less that of the guest's lowest form in the perfect crystal, so a negative one means that the boundary binds it. Whether the guest would dissolve or precipitate isn't tested.", "known_errors": "In our tests on 14 cases in metals, twice the area moved the lowest segregation energy by 0.04 eV on average (6% of the mean size, and at most 0.20 eV), and the change in the work of separation by 0.05 eV on average (5% of the mean size, and at most 0.39 eV). Harder searches on other potentials found a form over 0.05 eV lower, in the bulk or at the boundary, in none of 40 random cases, and on the faces in 1 of 40.", "lab_check": "This sort missed its lab check, of segregation energies in metals. Differences between guests' enthalpies in one metal were off by 0.43 eV, or 139% of their measured size. The median of three of our higher-energy boundaries stood for a polycrystal. Ours is the lowest site's energy at 0 K, while a measurement is made hot, and averages over many sites.", "clean_boundary": {"method": "r²SCAN", "crystal": "fcc", "sigma": 7, "disorientation_deg": 38.21, "energy_J_m2": 1.521, "excess_volume_A": 0.28, "work_of_separation_J_m2": 4.77, "roomiest_hole_radius_A": 2.17, "roomiest_hole_radius_in_the_bulk_A": 1.92, "repeat_in_coincidence_cells": 1, "found_by": "A search of 1,725 trials on interatomic potentials, ranked by the learned PET-MAD, varied the grains' slide, the boundary's number of atoms and its repeat, at the crystal's composition. r²SCAN relaxed the lowest candidates, and this is the lowest of those that ended soundly, or the simplest that ties with it."}, "in_the_perfect_crystal": [{"form": "interstitial", "r²SCAN": {"nearest_site_of_the_clean_cell_A": 1.66, "guest_to_neighbours_A": {"Ir": [1.9, 1.9, 1.9, 1.9]}, "guest_Voronoi_volume_A3": 10.3, "largest_move_of_the_host_A": 0.24, "guest_Bader_charge_e": -0.93}}, {"form": "in place of Ir", "r²SCAN": {"site_without_the_guest": {"neighbours": "12 Ir at a mean 2.72 Å", "Voronoi_volume_A3": 14.2}, "guest_off_that_site_A": 1.07, "guest_to_neighbours_A": {"Ir": [1.96, 1.96, 1.96]}, "guest_Voronoi_volume_A3": 13.2, "largest_move_of_the_host_A": 0.06, "guest_Bader_charge_e": -0.76, "above_the_lowest_eV": 0.93}}], "at_the_boundary": [{"form": "interstitial, 0.5 Å from the plane", "such_places_per_nm2": 7.23, "r²SCAN": {"nearest_site_of_the_clean_cell_A": 1.73, "guest_to_neighbours_A": {"Ir": [1.99, 2.01, 2.01, 2.05, 2.17]}, "guest_Voronoi_volume_A3": 10.6, "largest_move_of_the_host_A": 0.26, "guest_Bader_charge_e": -0.96, "segregation_energy_eV": -1.08}}, {"form": "interstitial, 0.9 Å from the plane", "such_places_per_nm2": 7.23, "r²SCAN": {"nearest_site_of_the_clean_cell_A": 1.78, "guest_to_neighbours_A": {"Ir": [1.97, 1.98, 1.99, 2.01, 2.11]}, "guest_Voronoi_volume_A3": 10.2, "largest_move_of_the_host_A": 0.22, "guest_Bader_charge_e": -0.93, "segregation_energy_eV": -0.87}}, {"form": "interstitial, 1.9 Å from the plane", "such_places_per_nm2": 7.23, "r²SCAN": {"nearest_site_of_the_clean_cell_A": 1.67, "guest_to_neighbours_A": {"Ir": [1.91, 1.94, 1.94, 1.99]}, "guest_Voronoi_volume_A3": 10.2, "largest_move_of_the_host_A": 0.31, "guest_Bader_charge_e": -0.91, "segregation_energy_eV": -0.79}}, {"form": "interstitial, 0.4 Å from the plane", "such_places_per_nm2": 7.23, "r²SCAN": {"nearest_site_of_the_clean_cell_A": 1.81, "guest_to_neighbours_A": {"Ir": [1.98, 2.01, 2.06, 2.11, 2.18]}, "guest_Voronoi_volume_A3": 10.3, "largest_move_of_the_host_A": 0.2, "guest_Bader_charge_e": -0.92, "segregation_energy_eV": -0.57}}, {"form": "interstitial, 0.2 Å from the plane", "such_places_per_nm2": 7.23, "r²SCAN": {"nearest_site_of_the_clean_cell_A": 1.64, "guest_to_neighbours_A": {"Ir": [1.95, 1.99, 1.99, 2.05, 2.12]}, "guest_Voronoi_volume_A3": 10.4, "largest_move_of_the_host_A": 0.35, "guest_Bader_charge_e": -0.96, "segregation_energy_eV": -0.47}}, {"form": "interstitial, 1.1 Å from the plane", "such_places_per_nm2": 7.23, "r²SCAN": {"nearest_site_of_the_clean_cell_A": 1.69, "guest_to_neighbours_A": {"Ir": [1.91, 1.92, 1.97, 2.02]}, "guest_Voronoi_volume_A3": 10.8, "largest_move_of_the_host_A": 0.31, "guest_Bader_charge_e": -0.92, "segregation_energy_eV": -0.42}}], "lowest_form": {"segregation_energy_eV": {"r²SCAN": -1.08, "PBEsol": -1.25, "RPBE": -1.0}, "agreement": "The methods agree on the sign. In r²SCAN, PBEsol and RPBE the boundary binds the guest. They span 0.25 eV, or 20% of the largest."}, "cohesion": {"method": "The cell is parted at the weakest cut that was found for the clean boundary (others may be as weak) by 13 Å of vacuum, with a dipole correction, and relaxed. The change in the work of separation is the guest's energy on the faces less that in its lowest form at the boundary (Rice and Wang's measure), so a positive one strengthens it and a negative one embrittles it. This is ideal brittle parting, with no plasticity, and it matters only as far as the guest gathers there. r²SCAN relaxed 3 of the potential's forms on the faces. Places that would also send a loosely bound Ir atom of the face to the perfect crystal aren't counted.", "lab_check": "This sort passed its lab check, of the sign of a guest's effect on cohesion in metals. Most of those measurements are loose, and the size of the change is unchecked.", "with_the_guest_in_its_lowest_form_on_or_just_under_either_face": {"form": "added, 0.6 Å beyond the outermost plane of a face", "r²SCAN": {"guest_to_neighbours_A": {"Ir": [1.91, 1.91, 1.96]}, "largest_move_of_the_host_A": 0.15, "guest_Bader_charge_e": -0.81, "change_in_work_function_eV": 0.1, "segregation_energy_eV": -3.23}, "change_in_work_of_separation_eV_per_guest": {"r²SCAN": -2.15, "PBEsol": -2.17, "RPBE": -2.21}, "at_this_coverage": {"r²SCAN": {"J_m2": -0.42, "percent_of_the_clean_work": -8.7}}, "agreement": "The methods agree on the sign. In r²SCAN, PBEsol and RPBE it lowers the work of separation of the boundary. They span 0.06 eV, or 3% of the largest."}, "with_the_guest_left_where_that_cut_finds_it": {"form": "added, 1.0 Å beyond the outermost plane of a face", "r²SCAN": {"guest_to_neighbours_A": {"Ir": [1.8, 1.87]}, "largest_move_of_the_host_A": 0.11, "guest_Bader_charge_e": -0.71, "change_in_work_function_eV": 0.25, "segregation_energy_eV": -3.17}, "change_in_work_of_separation_eV_per_guest": {"r²SCAN": -2.09, "PBEsol": -2.07, "RPBE": -2.21}, "at_this_coverage": {"r²SCAN": {"J_m2": -0.4, "percent_of_the_clean_work": -8.5}}, "agreement": "The methods agree on the sign. In r²SCAN, PBEsol and RPBE it lowers the work of this parting, which isn't the easiest. They span 0.14 eV, or 6% of the largest."}}, "structure": {"about": "The lowest form at the boundary, relaxed in r²SCAN, in Å, from the guest outwards. The boundary is normal to z.", "cell": [[8.88, -4.153, 0.0], [2.22, 8.306, 0.0], [0.0, 0.0, 25.233]], "atoms": "N 0.00 0.00 0.00; Ir 0.35 -1.64 -1.06; Ir 0.38 1.27 -1.51; Ir -0.78 1.53 1.05; Ir 1.39 -0.07 1.50; Ir -2.13 -0.17 -0.39; Ir 2.62 1.49 -0.08; Ir -0.82 -0.29 3.01; Ir 1.51 -2.66 1.04; Ir 2.54 -0.31 -2.02; Ir -1.88 -2.71 -0.07; Ir -1.91 2.74 -0.94; Ir 0.30 -0.61 -3.57; Ir 1.47 2.76 1.85; Ir -1.93 -1.80 -2.53; Ir -1.89 0.89 -3.01; Ir -3.00 -1.42 1.90; Ir -0.78 -2.95 2.43; Ir -3.02 1.19 2.44; Ir 1.41 -1.79 3.49; Ir 2.54 -2.98 -1.49; Ir -0.81 2.39 3.48; Ir 0.23 -4.28 -0.46; Ir 2.56 2.37 -2.54; Ir 1.42 0.90 3.99; Ir 3.66 -1.40 1.89; Ir 0.30 3.84 -2.03; Ir -4.10 1.47 -0.07; Ir -0.92 4.03 1.42; Ir 0.30 -3.29 -3.09; Ir 3.66 1.20 2.43; Ir 0.32 2.06 -4.06; Ir -4.14 -0.31 -2.02; Ir 4.64 -0.16 -0.43; Ir 2.53 -2.09 -4.05; Ir 2.52 0.59 -4.59; Ir -1.92 3.55 -3.54; Ir -4.13 2.37 -2.52; Ir -3.03 -0.59 4.49; Ir -0.81 -2.08 4.99; Ir -1.92 -0.88 -5.09; Ir 1.41 -4.45 2.96; Ir -0.82 0.61 5.55; Ir 4.76 0.88 -3.02; Ir -3.04 3.86 2.97; Ir 3.53 -4.31 1.38; Ir 3.63 -0.59 4.49; Ir -1.89 5.34 -1.49; Ir 1.41 3.56 4.48; Ir -3.02 -3.25 3.97; Ir 0.31 -2.38 -5.59; Ir -1.92 -3.57 -4.60; Ir 0.29 0.28 -6.13; Ir -4.14 -2.08 -4.05; Ir -1.90 1.78 -5.58; Ir -3.03 2.08 4.99; Ir -4.14 0.59 -4.58; Ir 2.57 -5.58 -0.94; Ir 1.41 -0.88 6.04; Ir 3.64 -3.26 3.96; Ir -2.96 5.63 1.02; Ir 2.52 -4.76 -3.56; Ir 3.63 2.08 4.99; Ir -5.24 -1.77 3.46; Ir 2.52 3.25 -5.12; Ir 1.40 -3.56 5.53; Ir 1.42 1.79 6.52; Ir -0.82 3.28 6.04; Ir 4.74 -0.89 -5.09; Ir 2.53 -1.21 -6.61; Ir 0.30 2.95 -6.63; Ir 4.75 1.77 -5.58; Ir -3.02 -2.37 6.52; Ir 2.52 -3.87 -6.12; Ir -0.81 -1.20 7.55; Ir -3.04 0.29 7.07; Ir 2.52 1.46 -7.13; Ir -1.93 4.43 -6.12; Ir 3.64 -2.37 6.52; Ir -1.91 -2.68 -7.12; Ir -1.92 -0.01 -7.65; Ir -4.13 -1.21 -6.61; Ir -3.04 4.75 5.53; Ir 3.62 0.29 7.06; Ir -0.82 -3.87 7.07; Ir -0.81 1.48 8.06; Ir 0.30 -1.49 -8.16; Ir -4.13 1.47 -7.11; Ir 1.41 -2.68 8.05; Ir 3.62 -5.03 6.03; Ir -3.03 2.95 7.55; Ir 1.41 0.00 8.59; Ir 0.30 -4.16 -7.65; Ir 0.29 1.17 -8.69; Ir -1.92 2.66 -8.15; Ir 3.63 2.95 7.55; Ir 4.74 -0.01 -7.65; Ir 2.51 -0.32 -9.18; Ir 2.51 -2.98 -8.68; Ir -0.81 4.15 8.59; Ir 1.41 2.67 9.10; Ir -3.03 -1.48 9.10; Ir 3.63 -1.48 9.10; Ir 0.29 3.84 -9.18; Ir -1.92 -1.78 -9.68; Ir -4.15 -0.31 -9.17; Ir -0.82 -2.98 9.62; Ir -0.82 -0.31 10.12; Ir -3.04 1.18 9.62; Ir 3.63 -4.16 8.59; Ir 2.52 -5.64 -8.16; Ir -3.03 5.63 8.06; Ir 2.52 2.37 -9.69; Ir 3.62 1.18 9.62; Ir -1.93 5.33 -8.68; Ir -1.95 0.88 -10.19; Ir 0.27 -3.27 -10.19; Ir 0.28 -0.67 -10.74; Ir -4.14 2.37 -9.68; Ir 1.41 -1.78 10.62; Ir -0.81 2.37 10.62; Ir 1.40 -4.46 10.12; Ir -3.04 3.85 10.12; Ir 1.38 0.88 11.13; Ir 4.71 0.88 -10.19; Ir -1.94 3.49 -10.74; Ir 0.41 2.23 -11.26; Ir 2.63 -1.92 -11.26; Ir 2.46 0.59 -11.61; Ir -5.25 -1.78 10.62; Ir 2.50 -4.82 -10.74; Ir -3.05 -0.67 11.68; Ir -4.03 -1.92 -11.26; Ir 3.60 -3.27 11.13; Ir -0.84 5.04 11.13; Ir 3.61 -0.67 11.68; Ir 1.39 3.49 11.68; Ir -1.98 -3.56 -11.61; Ir -4.20 0.59 -11.61; Ir -0.70 -1.92 12.20; Ir -0.87 0.59 12.55; Ir -2.92 2.23 12.20; Ir 3.74 2.23 12.20; Ir 1.35 -3.56 12.55; Ir -3.09 4.75 12.55"}, "run_times": ["relaxations with the learned potential PET-MAD, which propose the guest's sites, 3 runs (108 to 144 atoms): 73 to 378 s each on 16 vCPUs (AMD EPYC).", "r²SCAN relaxation, 3 runs (108 to 109 atoms): 135 to 290 s each on 8 vCPUs (AMD EPYC).", "r²SCAN single point, with a search for lower electronic states, in the DFT code, 8 runs (108 to 145 atoms): 302 to 2,300 s each on 16 vCPUs (AMD EPYC).", "r²SCAN single point, with a search for lower electronic states, in the DFT code, 4 runs (109 to 145 atoms): 39 to 110 s each on one H200.", "r²SCAN single point, with a search for lower electronic states, in the DFT code (108 atoms): 45 s on one H100.", "PBEsol stresses of the perfect crystal, for its lattice, in the DFT code (1 atoms): 5 s on 16 vCPUs (AMD EPYC).", "PBEsol single point, with a search for lower electronic states, in the DFT code, 2 runs (109 to 145 atoms): 26 to 46 s each on one H100.", "PBEsol single point, with a search for lower electronic states, in the DFT code, 5 runs (108 to 145 atoms): 21 to 44 s each on one H200.", "RPBE stresses of the perfect crystal, for its lattice, in the DFT code (1 atoms): 5 s on 16 vCPUs (AMD EPYC).", "RPBE single point, with a search for lower electronic states, in the DFT code, 6 runs (108 to 145 atoms): 22 to 52 s each on one H200.", "r²SCAN relaxation, 11 runs (143 to 145 atoms): 435 to 748 s each on 16 vCPUs (AMD EPYC, Intel Xeon).", "r²SCAN relaxation, 3 runs (144 to 145 atoms): 20 to 23 s each on one H200.", "r²SCAN relaxation (144 atoms): 23 s on one H100.", "RPBE single point, with a search for lower electronic states, in the DFT code (145 atoms): 1,237 s on 16 vCPUs (Intel Xeon)."]}